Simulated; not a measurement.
{"formula": "FrLiMgS2", "space_group": "I-4m2", "property": "band gap", "method": {"name": "HSE06, without phonons or spin–orbit coupling, but for the values that name the coupling", "program": "dft", "known_error": "In our tests on crystals other than halides to which it gave 4 to 6 eV, HSE06 missed 14 measured band gaps by 0.4 eV on average, nearly always too narrow, and 28 edges of absorption by as much, either way."}, "notes": ["HSE06's band edges were sought on its k-mesh, at points where the ground state's bands lie at or near their edges, and where its own levels pointed to a narrower gap. So a place that symmetry doesn't fix is usually taken from those bands, and is only rough.", "The change that spin–orbit coupling makes to the gap is from HSE06 made self-consistent with it.", "Coordinates of k are in the reciprocal axes of the conventional cell.", "The remaining notes are on the crystal's structure and ground state.", "Nearly all the compounds of Fr from which the hull is built are copies of like elements' compounds, so a missing competing phase is likelier than usual."], "structure": {"cell": {"a": 4.195, "c": 14.233}, "sites": [["Fr", "2a", 0, 0, 0], ["Li", "2c", 0, 0.5, 0.25], ["Mg", "2d", 0, 0.5, 0.75], ["S", "4e", 0, 0, 0.3402]], "relaxed_in": "r²SCAN+rVV10", "starting_structure": "a guess, made by putting other elements into another crystal's structure, with its cell estimated from like compounds, by learned potentials and a fit to DFT's volumes"}, "values": {"band_gap_eV": 4.23, "gap_type": "indirect", "valence_top_at": "near k = (0.2, 0.2, 0)", "conduction_bottom_at": "Γ", "least_direct_gap_eV": 4.27, "least_direct_gap_at": "Γ", "band_gap_with_spin_orbit_eV": 4.17, "gap_type_with_spin_orbit": "direct, or nearly so", "least_direct_gap_with_spin_orbit_eV": 4.17}, "ground_state": {"method": "r²SCAN+rVV10", "program": "dft", "energy_above_hull_meV_per_atom": 0, "band_gap_eV": 3.79, "band_gap_with_spin_orbit_eV": 3.75, "magnetic_order": "none"}, "run_times": {"this_property": ["HSE06 single point with band energies, 3 runs (5 atoms): from 6 s (32 k-points, bands at 1 k-point) to 19 s (75 k-points, bands at 1 k-point) on 16 vCPUs (Intel Xeon), summing to 42 s.", "HSE06+SOC single point with band energies (5 atoms, 32 k-points, bands at 1 k-point): 65 s on 16 vCPUs (AMD EPYC).", "Together these used 29 vCPU-minutes."]}}